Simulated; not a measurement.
{"material": "amorphous Si₄₈Y₃₁La₁₃Ti₈ oxynitride with 32% N", "family": "silicate, aluminate and oxynitride glasses", "design": {"Al": 0, "Mg": 0, "Sr": 0, "La": 13, "Y": 31, "Sc": 0, "Ta": 0, "Ti": 8, "nitrogen": 32}, "nominal_atomic_percent": {"Si": 18.94, "Y": 12.23, "La": 5.13, "Ti": 3.16, "O": 41.17, "N": 19.37}, "method": "One small cell of this glass, which a learned potential quenched from the melt. r²SCAN in the DFT code relaxed the atoms without spin, in a cell whose volume the potential had set, and HSE06 was run on the result. A gap lies between a cell's highest filled and lowest empty levels at Γ, so tail and defect states count. The formation energy is from the elements' crystals and O₂ and N₂ molecules, with no correction. The quench is many orders of magnitude faster than any real melt's, and the glass has no hydrogen or pores, so a deposited film may be denser or lighter. This composition may crystallise, unmix or lose nitrogen when it is really melted.", "check_against_measurements": "None of these values has been checked against measurements.", "atoms_in_the_cell": {"La": 4, "N": 16, "O": 33, "Si": 16, "Ti": 2, "Y": 10}, "shows_crystalline_order": false, "formation_energy_ev_per_atom": -2.682, "r2scan_gap_ev": 2.699, "hse06_gap_ev": 3.823, "relaxation": {"converged": true, "steps": 7, "energy_change_ev": -0.187, "largest_force_left_ev_per_angstrom": 0.043}, "structure_from_the_learned_potential": {"cubic_cell_side_angstrom": 10.296, "positions_angstrom": {"La": [[2.615, 6.923, 5.477], [9.68, 9.751, 0.113], [3.218, 1.348, 2.164], [6.285, 7.167, 6.336]], "N": [[1.063, 9.104, 5.458], [1.229, 7.433, 7.709], [4.301, 3.207, 6.625], [0.163, 2.866, 5.941], [0.039, 3.934, 3.399], [6.717, 8.345, 3.718], [3.722, 3.873, 9.531], [7.842, 5.228, 4.587], [1.853, 4.473, 7.433], [2.356, 3.72, 1.765], [5.683, 3.434, 4.158], [2.542, 1.79, 8.044], [9.521, 6.809, 3.14], [2.572, 4.142, 4.674], [0.008, 0.903, 3.861], [7.367, 7.144, 1.343]], "O": [[9.165, 5.086, 0.891], [5.563, 5.095, 0.898], [0.945, 1.22, 0.147], [4.577, 8.802, 5.411], [8.153, 0.394, 8.739], [0.403, 10.22, 8.031], [4.745, 5.688, 5.089], [4.238, 6.987, 7.711], [8.196, 2.508, 4.336], [6.942, 5.634, 8.164], [5.903, 0.389, 7.589], [6.436, 9.759, 1.171], [2.073, 5.994, 10.238], [1.815, 8.957, 10.112], [6.374, 3.29, 9.229], [8.131, 1.833, 1.065], [8.945, 3.904, 8.526], [7.93, 9.307, 6.239], [4.302, 7.791, 2.988], [8.675, 9.436, 2.293], [5.336, 2.461, 1.134], [1.938, 9.588, 2.847], [0.927, 3.793, 9.825], [1.995, 6.122, 3.065], [5.06, 0.234, 3.399], [6.875, 8.402, 8.396], [7.182, 3.438, 6.622], [3.89, 0.58, 0.001], [2.823, 9.443, 7.706], [4.076, 7.689, 0.033], [9.902, 7.412, 0.35], [0.317, 5.545, 5.411], [2.71, 0.97, 4.656]], "Si": [[7.381, 4.068, 8.116], [3.171, 3.403, 7.872], [4.332, 4.022, 5.155], [7.305, 9.807, 7.648], [9.024, 6.598, 1.503], [2.346, 4.363, 0.177], [7.185, 3.71, 5.004], [7.237, 8.674, 2.091], [5.211, 3.743, 0.088], [9.5, 5.425, 4.112], [1.789, 4.507, 3.157], [1.201, 9.073, 7.18], [9.911, 2.438, 4.425], [1.245, 4.163, 5.898], [5.109, 8.944, 3.859], [1.434, 0.031, 4.269]], "Ti": [[2.359, 0.403, 9.356], [2.919, 7.631, 8.818]], "Y": [[0.12, 5.763, 9.02], [0.264, 2.292, 8.073], [6.192, 0.945, 9.869], [5.999, 6.93, 9.791], [6.754, 1.602, 2.738], [2.494, 7.748, 1.635], [3.995, 0.786, 6.471], [9.15, 8.948, 4.369], [9.899, 3.054, 1.181], [6.038, 5.953, 3.005]]}}, "structure_relaxed_by_dft": {"cubic_cell_side_angstrom": 10.296, "positions_angstrom": {"La": [[2.597, 6.989, 5.385], [9.759, 9.786, 0.164], [3.192, 1.364, 2.179], [6.217, 7.159, 6.335]], "N": [[1.03, 9.148, 5.483], [1.173, 7.496, 7.761], [4.325, 3.25, 6.643], [0.17, 2.865, 5.911], [0.041, 3.963, 3.404], [6.685, 8.314, 3.734], [3.73, 3.881, 9.544], [7.841, 5.183, 4.56], [1.832, 4.442, 7.442], [2.336, 3.72, 1.768], [5.676, 3.427, 4.171], [2.574, 1.802, 8.046], [9.527, 6.833, 3.17], [2.578, 4.142, 4.676], [0.06, 0.946, 3.782], [7.375, 7.149, 1.348]], "O": [[9.173, 5.09, 0.932], [5.574, 5.071, 0.907], [1.075, 1.236, 0.245], [4.526, 8.809, 5.381], [8.132, 0.28, 8.796], [0.421, 10.29, 8.059], [4.745, 5.697, 5.039], [4.135, 7.014, 7.604], [8.194, 2.473, 4.305], [6.878, 5.603, 8.147], [5.913, 0.374, 7.588], [6.426, 9.755, 1.183], [2.073, 5.984, 10.245], [1.826, 8.986, 10.098], [6.374, 3.265, 9.228], [8.194, 1.784, 1.061], [8.928, 3.92, 8.533], [7.93, 9.271, 6.255], [4.268, 7.797, 2.963], [8.633, 9.46, 2.353], [5.363, 2.449, 1.141], [1.921, 9.539, 2.881], [0.937, 3.779, 9.826], [2.0, 6.13, 3.051], [5.065, 0.228, 3.394], [6.814, 8.355, 8.375], [7.207, 3.41, 6.616], [3.918, 0.568, 0.011], [2.818, 9.456, 7.701], [4.065, 7.675, 10.254], [9.924, 7.435, 0.408], [0.328, 5.565, 5.416], [2.707, 0.98, 4.645]], "Si": [[7.371, 4.058, 8.107], [3.18, 3.419, 7.878], [4.336, 4.039, 5.163], [7.287, 9.76, 7.659], [9.035, 6.605, 1.529], [2.349, 4.361, 0.183], [7.184, 3.669, 4.997], [7.217, 8.663, 2.112], [5.222, 3.723, 0.089], [9.501, 5.429, 4.121], [1.805, 4.522, 3.161], [1.171, 9.118, 7.202], [9.922, 2.444, 4.395], [1.244, 4.171, 5.89], [5.082, 8.937, 3.843], [1.432, 0.038, 4.271]], "Ti": [[2.391, 0.428, 9.384], [2.903, 7.695, 8.746]], "Y": [[0.154, 5.771, 9.043], [0.303, 2.324, 8.04], [6.2, 0.922, 9.857], [5.991, 6.906, 9.818], [6.799, 1.546, 2.695], [2.484, 7.741, 1.575], [4.001, 0.836, 6.449], [9.135, 8.897, 4.385], [9.946, 3.073, 1.213], [6.033, 5.91, 3.013]]}}, "run_times": ["a learned potential's quench at 7 K/ps in LAMMPS, 4 melts to a run, 4 runs (398 to 403 atoms): 3,500 to 3,698 s each on 4 vCPUs (AMD EPYC).", "a learned potential's quench of 6 small cells in LAMMPS (81 atoms): 233 s on 4 vCPUs (AMD EPYC).", "r²SCAN relaxation, 6 runs (79 to 81 atoms): 55 to 120 s each on 16 vCPUs (Intel Xeon).", "r²SCAN single point, 6 runs (79 to 81 atoms): 10 to 19 s each on 16 vCPUs (Intel Xeon).", "HSE06 single point, 6 runs (79 to 81 atoms): 22 to 34 s each on 16 vCPUs (Intel Xeon)."]}